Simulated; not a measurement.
{"material": "Pnnm FeP₂(001) on I-42m Zr₃GeO₈(101)", "family": "junctions of semiconductors and insulators", "design": {"substrate": "Zr3GeO8", "film": "FeP2", "fit": 1}, "method": "One abrupt interface between two stoichiometric slabs in vacuum, at 0 K, with the film strained to the substrate. Indices are on the axes of each space group's standard setting. Each crystal was relaxed beforehand in r²SCAN+rVV10 in VASP. The learned potential PET-MAD ranked its faces and endings, and with D3 chose the arrangement, and but for magnetic metals and some other magnets set the film's thinning and inner displacements and each slab's far face, which DFT holds as they are. r²SCAN+rVV10 in our DFT code (PAW, 480 eV, dipole correction) relaxed up to 6 Å on each side of the interface, and the same atoms of each slab alone, for up to three pairs of endings. The values are those of the pair with the highest work of separation less the cost of its two cuts, which is the potential's less what the bare slabs gain in DFT. Band edges are those of the unstrained bulk crystals in HSE06, plus any spin–orbit shift from r²SCAN in VASP, lined up by the atoms' potentials in each slab's middle, and followed to the interface along any field there.", "check_against_measurements": {"summary": "The valence offsets were compared with published measurements on 103 pairs, whatever face was measured, and the conduction offsets on 40, many of them derived from measured gaps. They were 0.91 and 0.93 eV off (root mean square). Half of the valence offsets were within 0.38 eV, but 19 missed by over 1 eV, and the worst by 3.9 eV. Sorted afterwards, those with a face that is said to be made neutral by a partly filled plane, or with a warning of a field, did no better than predicting no change, and those with a gap of over 6 eV were about 1.2 eV off. The work and the dipole are unchecked. About a fifth of the library was added after this comparison: most of its magnets, ordered alloys and semimetals, every crystal of over 24 atoms, and those with Pr, Nd or a noble gas.", "properties": {"valence offset": {"bar": "missed, with a mean error in a change of 0.92 eV, against a bar of 0.35 and 1.76 for predicting no change", "least_change_taken_as_resolved": "0.95 eV"}, "conduction offset": {"bar": "missed, with a mean error in a change of 0.70 eV, against a bar of 0.35 and 1.42 for predicting no change", "least_change_taken_as_resolved": "0.95 eV"}}}, "known_limit": "Our DFT code often warns that a k-mesh, which is shifted off Γ, lacks the crystal's symmetry. For 107 bulk crystals with that warning, the HSE06 gaps were within 0.1 eV of VASP's. Its effect on the slabs is untested.", "warnings": ["Nothing tests how far the two crystals would react in time, or whether this interface could be grown. Other faces, endings or oxygen contents can give very different values."], "caution": "Some of these results are doubtful; see the notes after them.", "substrate": {"formula": "Zr3GeO8", "space_group": "I-42m", "lattice_lengths_A": [5.009, 5.009, 10.454], "face": "(101)", "cells_in_the_ending": 1, "outer_planes_before_relaxing": "O, ZrO at 0.6 Å, ZrO at 1.5 Å, O at 1.8 Å (the cut goes through a plane of O₂, and leaves it partly filled, with O)", "on_the_relaxed_bare_face": "each element's outermost atom lies at a depth of 0.0 Å for O, 0.8 Å for Zr and 3.9 Å for Ge", "hse06_gap_eV": 5.72, "r2scan_rvv10_gap_without_spin_orbit_coupling_eV": 4.58, "spin_orbit_coupling_included": true, "bare_ionisation_energy_eV": 7.88, "bare_electron_affinity_eV": 2.17}, "film": {"formula": "FeP2", "space_group": "Pnnm", "lattice_lengths_A": [4.918, 5.621, 2.711], "face": "(001)", "cells_in_the_ending": 1, "outer_planes_before_relaxing": "FeP₂, FeP₂ at 1.4 Å, FeP₂ at 2.7 Å", "on_the_relaxed_bare_face": "each element's outermost atom lies at a depth of 0.0 Å for P and 0.0 Å for Fe", "note": "The lattice lengths are the unstrained crystal's, and the bare levels the strained film's.", "hse06_gap_eV": 1.61, "r2scan_rvv10_gap_without_spin_orbit_coupling_eV": 0.68, "spin_orbit_coupling_included": false, "bare_ionisation_energy_eV": 5.74, "bare_electron_affinity_eV": 4.12}, "fit": "2 cells of FeP₂(001) on 2 of Zr₃GeO₈(101), with [100] along [010], in 58.1 Å² and 198 atoms; the film is strained by +3.1% and +1.8% in the plane and −1.7% along its normal", "values": {"valence_offset_eV": 3.03, "conduction_offset_eV": -1.07, "work_of_separation_J_per_m2": 1.87, "shortest_distance_across_A": 1.68, "interface_dipole_eV": 0.88, "alignment": "straddling (type I), with the lower conduction edge in FeP₂ and the higher valence edge in FeP₂"}, "standard_errors": {}, "definitions": {"valence_offset_eV": "The film's valence edge less the substrate's.", "conduction_offset_eV": "The film's conduction edge less the substrate's.", "work_of_separation_J_per_m2": "The energy to part the interface into two relaxed slabs, with the film still strained.", "shortest_distance_across_A": "The shortest distance between an atom of the substrate and one of the film.", "interface_dipole_eV": "How far joining raises the film's levels against the substrate's, from where a common vacuum level puts them."}, "search": ["the learned potential PET-MAD, with D3's dispersion, relaxed 48 placings of 3 pairs of endings, and has a work of separation of 1.95 J/m² for this one", "Zr₃GeO₈ ends, before relaxing and in one cell of its face, in O, ZrO at 0.6 Å, ZrO at 1.5 Å, O at 1.8 Å (the cut goes through a plane of O₂, and leaves it partly filled, with O)", "FeP₂ ends, before relaxing and in one cell of its face, in FeP₂, FeP₂ at 1.4 Å, FeP₂ at 2.7 Å"], "other_endings": ["in the same DFT with Zr₃GeO₈ ending in ZrO, O₂ at 0.8 Å, Ge at 1.4 Å, O₂ at 2.0 Å, which ranks 0.23 J/m² behind: valence offset +3.07 eV, conduction offset −1.03 eV, dipole +1.53 eV and work of separation 1.47 J/m², with a bare ionisation energy of 7.28 eV for Zr₃GeO₈ and P–O nearest across (its joined cell's furthest atom, of O, moved 0.61 Å; less sure, for next to no gap in the joined cell and states deep in a bare slab's gap)", "in the same DFT with Zr₃GeO₈ ending in ZrO, O at 0.3 Å, ZrO at 1.2 Å, O₂ at 1.8 Å, which ranks 0.32 J/m² behind: valence offset +2.57 eV, conduction offset −1.53 eV, dipole +0.86 eV and work of separation 1.39 J/m², with a bare ionisation energy of 7.44 eV for Zr₃GeO₈ and P–O nearest across (its joined cell's furthest atom, of O, moved 0.68 Å; less sure, for next to no gap in the joined cell and states deep in a bare slab's gap)"], "bonding": "shortest distance across 1.68 Å (P–O, the film's atom first); contacts within 1.17 times their covalent radii and 0.7 Å of both atoms' shortest: P–O 3.4 per nm² at 1.68–1.69 Å, Fe–O 3.4 per nm² at 1.93–2.02 Å, P–Zr 6.9 per nm² at 2.56–3.07 Å, Fe–Zr 1.7 per nm² at 3.13 Å", "structure": {"cell_A": [[5.009, 0.0, 0.0], [0.0, 11.592, 0.0], [0.0, 0.0, 53.76]], "symbols": "O Ge O O Zr O O Zr O O Zr O O Ge O O Zr O O Zr O O Zr O O Ge O O Zr O O Zr O O Zr O O Ge O O Zr O O Zr O O Zr O O Ge O O Zr O O Zr O O Zr O O Ge O O Zr O O Zr O O Zr O O Ge O O Zr O O Zr O O Zr O O Ge O O Zr O O Zr O O Zr O Fe P P Fe P P Fe P P Fe P P Fe P P Fe P P Fe P P Fe P P Fe P P Fe P P Fe P P Fe P P Fe P P Fe P P Fe P P Fe P P Fe P P Fe P P Fe P P Fe P P Fe P P Fe P P Fe P P Fe P P Fe P P Fe P P Fe P P Fe P P Fe P P Fe P P Fe P P Fe P P Fe P P Fe P P", "substrate_atoms": 96, "positions_from_the_learned_potential_A": [[1.06, 2.66, 6.67], [2.06, 3.69, 7.61], [1.58, 5.37, 7.79], [1.59, 0.33, 7.88], [0.09, 1.47, 8.21], [3.67, 3.43, 8.23], [1.11, 3.19, 9.18], [4.99, 5.17, 9.34], [3.52, 1.21, 9.64], [1.05, 0.8, 10.31], [2.56, 2.69, 10.61], [4.06, 4.0, 10.95], [1.45, 4.85, 11.15], [5.0, 0.37, 11.67], [3.94, 1.69, 12.24], [1.52, 2.54, 12.33], [0.0, 3.82, 12.81], [1.07, 0.0, 13.05], [0.99, 5.34, 13.77], [2.5, 1.47, 13.94], [3.49, 3.39, 14.11], [1.07, 2.93, 14.83], [2.5, 4.91, 15.07], [1.52, 0.39, 15.54], [3.94, 1.24, 15.64], [0.0, 2.55, 16.2], [3.94, 3.86, 16.75], [1.52, 4.7, 16.85], [2.5, 0.19, 17.32], [1.07, 2.17, 17.56], [3.49, 1.71, 18.28], [2.5, 3.63, 18.45], [3.49, 5.56, 18.62], [1.07, 5.11, 19.36], [0.0, 1.24, 19.55], [1.5, 2.54, 20.01], [3.9, 3.42, 20.15], [4.93, 4.76, 20.65], [1.56, 0.21, 21.27], [4.21, 1.21, 21.55], [2.54, 2.36, 21.71], [0.98, 4.23, 22.01], [3.42, 3.89, 22.87], [0.14, 11.54, 23.04], [1.46, 1.74, 23.26], [4.28, 1.32, 24.29], [0.07, 3.17, 23.78], [1.48, 4.65, 24.48], [3.57, 8.46, 6.67], [4.56, 9.49, 7.61], [4.09, 11.17, 7.79], [4.09, 6.12, 7.88], [2.6, 7.27, 8.21], [1.16, 9.22, 8.23], [3.62, 8.99, 9.18], [2.49, 10.97, 9.34], [1.02, 7.01, 9.64], [3.55, 6.6, 10.31], [0.06, 8.49, 10.61], [1.56, 9.8, 10.95], [3.95, 10.65, 11.15], [2.49, 6.17, 11.67], [1.44, 7.49, 12.24], [4.02, 8.34, 12.33], [2.5, 9.62, 12.81], [3.57, 5.8, 13.05], [3.49, 11.14, 13.77], [0.0, 7.26, 13.94], [0.99, 9.19, 14.11], [3.57, 8.73, 14.83], [0.0, 10.7, 15.07], [4.02, 6.19, 15.54], [1.44, 7.04, 15.64], [2.5, 8.35, 16.2], [1.44, 9.65, 16.75], [4.02, 10.5, 16.85], [0.0, 5.99, 17.32], [3.57, 7.96, 17.56], [0.99, 7.5, 18.28], [0.0, 9.43, 18.45], [0.99, 11.35, 18.62], [3.61, 10.94, 19.35], [2.49, 7.09, 19.58], [4.06, 8.31, 20.11], [1.5, 9.19, 20.16], [2.59, 10.46, 20.72], [3.81, 5.99, 21.27], [1.37, 6.87, 21.38], [4.91, 8.22, 22.01], [3.87, 10.16, 21.92], [1.2, 9.64, 22.9], [2.31, 5.82, 22.87], [3.4, 7.57, 23.29], [0.97, 7.2, 23.99], [2.19, 8.84, 24.47], [3.99, 10.03, 24.39], [0.28, 7.28, 47.08], [4.49, 3.56, 47.09], [1.08, 5.2, 47.08], [2.79, 4.38, 45.92], [1.94, 2.25, 45.95], [3.63, 6.52, 45.95], [0.28, 7.28, 44.53], [4.45, 3.62, 44.56], [1.12, 5.14, 44.55], [2.79, 4.38, 43.24], [1.94, 2.23, 43.25], [3.63, 6.53, 43.25], [0.28, 7.28, 41.93], [4.44, 3.63, 41.92], [1.13, 5.13, 41.92], [2.79, 4.37, 40.59], [1.93, 2.22, 40.59], [3.63, 6.53, 40.59], [0.28, 7.28, 39.26], [4.44, 3.63, 39.26], [1.13, 5.13, 39.26], [2.79, 4.37, 37.92], [1.93, 2.22, 37.93], [3.63, 6.53, 37.93], [0.28, 7.28, 36.59], [4.44, 3.63, 36.59], [1.13, 5.13, 36.59], [2.79, 4.37, 35.26], [1.93, 2.22, 35.26], [3.63, 6.53, 35.26], [0.28, 7.28, 33.93], [4.44, 3.63, 33.93], [1.13, 5.13, 33.93], [2.79, 4.37, 32.59], [1.93, 2.22, 32.6], [3.63, 6.53, 32.6], [0.28, 7.28, 31.26], [4.44, 3.63, 31.26], [1.13, 5.13, 31.26], [2.79, 4.39, 29.98], [1.93, 2.22, 29.94], [3.64, 6.54, 29.93], [0.28, 7.29, 28.61], [4.44, 3.63, 28.67], [1.14, 5.15, 28.68], [2.75, 4.4, 27.38], [1.89, 2.24, 27.22], [3.66, 6.54, 27.16], [0.36, 7.3, 25.92], [4.42, 3.66, 26.21], [1.12, 5.13, 26.03], [0.28, 1.49, 47.08], [4.49, 9.36, 47.09], [1.08, 11.0, 47.08], [2.79, 10.18, 45.92], [1.94, 8.04, 45.95], [3.63, 0.72, 45.95], [0.28, 1.48, 44.53], [4.45, 9.41, 44.56], [1.12, 10.94, 44.55], [2.79, 10.17, 43.24], [1.94, 8.02, 43.25], [3.63, 0.73, 43.25], [0.28, 1.48, 41.93], [4.44, 9.43, 41.92], [1.13, 10.92, 41.92], [2.79, 10.17, 40.59], [1.93, 8.02, 40.59], [3.63, 0.73, 40.59], [0.28, 1.48, 39.26], [4.44, 9.43, 39.26], [1.13, 10.92, 39.26], [2.79, 10.17, 37.92], [1.93, 8.02, 37.93], [3.63, 0.73, 37.93], [0.28, 1.48, 36.59], [4.44, 9.43, 36.59], [1.13, 10.92, 36.59], [2.79, 10.17, 35.26], [1.93, 8.02, 35.26], [3.63, 0.73, 35.26], [0.28, 1.48, 33.93], [4.44, 9.43, 33.93], [1.13, 10.92, 33.93], [2.79, 10.17, 32.59], [1.93, 8.02, 32.6], [3.63, 0.73, 32.6], [0.28, 1.48, 31.26], [4.44, 9.43, 31.26], [1.13, 10.92, 31.26], [2.79, 10.17, 29.95], [1.93, 8.02, 29.94], [3.63, 0.74, 29.94], [0.27, 1.48, 28.66], [4.44, 9.42, 28.62], [1.14, 10.93, 28.6], [2.81, 10.17, 27.28], [1.94, 8.02, 27.22], [3.63, 0.73, 27.27], [0.21, 1.48, 26.03], [4.55, 9.53, 25.89], [1.2, 11.03, 25.92]], "relaxed_positions_A": [[1.06, 2.66, 6.67], [2.06, 3.69, 7.61], [1.58, 5.37, 7.79], [1.59, 0.33, 7.88], [0.09, 1.47, 8.21], [3.67, 3.43, 8.23], [1.11, 3.19, 9.18], [4.99, 5.17, 9.34], [3.52, 1.21, 9.64], [1.05, 0.8, 10.31], [2.56, 2.69, 10.61], [4.06, 4.0, 10.95], [1.45, 4.85, 11.15], [5.0, 0.37, 11.67], [3.94, 1.69, 12.24], [1.52, 2.54, 12.33], [0.0, 3.82, 12.81], [1.07, 0.0, 13.05], [0.99, 5.34, 13.77], [2.5, 1.47, 13.94], [3.49, 3.39, 14.11], [1.07, 2.93, 14.83], [2.5, 4.91, 15.07], [1.52, 0.39, 15.54], [3.94, 1.24, 15.64], [0.0, 2.55, 16.2], [3.94, 3.86, 16.75], [1.52, 4.7, 16.85], [2.5, 0.19, 17.32], [1.07, 2.17, 17.56], [3.49, 1.71, 18.28], [2.5, 3.63, 18.45], [3.49, 5.56, 18.62], [1.05, 5.1, 19.34], [-0.01, 1.24, 19.58], [1.5, 2.53, 20.0], [3.91, 3.4, 20.12], [4.92, 4.76, 20.64], [1.55, 0.21, 21.26], [4.21, 1.24, 21.56], [2.52, 2.35, 21.71], [0.97, 4.22, 21.98], [3.4, 3.89, 22.84], [0.14, 11.52, 23.07], [1.45, 1.76, 23.27], [4.27, 1.32, 24.31], [0.04, 3.19, 23.75], [1.44, 4.67, 24.45], [3.57, 8.46, 6.67], [4.56, 9.49, 7.61], [4.09, 11.17, 7.79], [4.09, 6.12, 7.88], [2.6, 7.27, 8.21], [1.16, 9.22, 8.23], [3.62, 8.99, 9.18], [2.49, 10.97, 9.34], [1.02, 7.01, 9.64], [3.55, 6.6, 10.31], [0.06, 8.49, 10.61], [1.56, 9.8, 10.95], [3.95, 10.65, 11.15], [2.49, 6.17, 11.67], [1.44, 7.49, 12.24], [4.02, 8.34, 12.33], [2.5, 9.62, 12.81], [3.57, 5.8, 13.05], [3.49, 11.14, 13.77], [0.0, 7.26, 13.94], [0.99, 9.19, 14.11], [3.57, 8.73, 14.83], [0.0, 10.7, 15.07], [4.02, 6.19, 15.54], [1.44, 7.04, 15.64], [2.5, 8.35, 16.2], [1.44, 9.65, 16.75], [4.02, 10.5, 16.85], [0.0, 5.99, 17.32], [3.57, 7.96, 17.56], [0.99, 7.5, 18.28], [0.0, 9.43, 18.45], [0.99, 11.35, 18.62], [3.6, 10.94, 19.34], [2.5, 7.1, 19.62], [4.07, 8.31, 20.11], [1.52, 9.19, 20.14], [2.58, 10.46, 20.73], [3.78, 5.97, 21.24], [1.35, 6.86, 21.38], [4.92, 8.24, 22.05], [3.88, 10.17, 21.9], [1.21, 9.65, 22.89], [2.31, 5.84, 22.9], [3.41, 7.58, 23.27], [0.98, 7.23, 23.99], [2.2, 8.86, 24.51], [4.01, 10.07, 24.36], [0.27, 7.29, 47.16], [4.49, 3.57, 47.17], [1.07, 5.21, 47.16], [2.78, 4.39, 45.99], [1.93, 2.25, 46.03], [3.62, 6.52, 46.03], [0.27, 7.28, 44.61], [4.44, 3.62, 44.64], [1.11, 5.15, 44.63], [2.78, 4.38, 43.32], [1.93, 2.23, 43.32], [3.62, 6.53, 43.32], [0.27, 7.28, 42.0], [4.43, 3.64, 42.0], [1.12, 5.13, 42.0], [2.78, 4.38, 40.67], [1.93, 2.23, 40.67], [3.62, 6.53, 40.67], [0.27, 7.28, 39.34], [4.43, 3.64, 39.33], [1.12, 5.13, 39.33], [2.78, 4.38, 38.0], [1.93, 2.23, 38.01], [3.62, 6.53, 38.0], [0.27, 7.28, 36.67], [4.43, 3.64, 36.67], [1.12, 5.13, 36.67], [2.78, 4.38, 35.34], [1.93, 2.23, 35.34], [3.62, 6.53, 35.34], [0.27, 7.28, 34.01], [4.43, 3.64, 34.0], [1.12, 5.13, 34.0], [2.78, 4.38, 32.67], [1.93, 2.23, 32.67], [3.62, 6.53, 32.67], [0.27, 7.28, 31.34], [4.43, 3.64, 31.34], [1.12, 5.13, 31.34], [2.77, 4.39, 30.0], [1.92, 2.24, 30.0], [3.63, 6.54, 29.97], [0.27, 7.29, 28.63], [4.42, 3.62, 28.7], [1.11, 5.16, 28.7], [2.72, 4.39, 27.38], [1.88, 2.25, 27.27], [3.65, 6.55, 27.17], [0.34, 7.28, 25.9], [4.39, 3.69, 26.17], [1.08, 5.13, 26.03], [0.27, 1.49, 47.16], [4.49, 9.37, 47.17], [1.07, 11.0, 47.16], [2.78, 10.18, 45.99], [1.93, 8.05, 46.03], [3.62, 0.73, 46.03], [0.27, 1.49, 44.61], [4.44, 9.42, 44.64], [1.11, 10.94, 44.63], [2.78, 10.18, 43.32], [1.93, 8.03, 43.32], [3.62, 0.74, 43.32], [0.27, 1.49, 42.0], [4.43, 9.43, 42.0], [1.12, 10.93, 42.0], [2.78, 10.18, 40.67], [1.93, 8.02, 40.67], [3.62, 0.74, 40.67], [0.27, 1.49, 39.34], [4.43, 9.43, 39.33], [1.12, 10.93, 39.33], [2.78, 10.18, 38.0], [1.93, 8.02, 38.01], [3.62, 0.74, 38.0], [0.27, 1.49, 36.67], [4.43, 9.43, 36.67], [1.12, 10.93, 36.67], [2.78, 10.18, 35.34], [1.93, 8.02, 35.34], [3.62, 0.74, 35.34], [0.27, 1.49, 34.01], [4.43, 9.43, 34.0], [1.12, 10.93, 34.0], [2.78, 10.18, 32.67], [1.93, 8.02, 32.67], [3.62, 0.74, 32.67], [0.27, 1.49, 31.34], [4.43, 9.43, 31.34], [1.12, 10.93, 31.34], [2.78, 10.18, 29.98], [1.91, 8.04, 29.98], [3.63, 0.73, 29.99], [0.27, 1.48, 28.67], [4.43, 9.42, 28.64], [1.14, 10.93, 28.63], [2.81, 10.17, 27.29], [1.93, 8.04, 27.22], [3.62, 0.74, 27.31], [0.19, 1.46, 26.01], [4.54, 9.57, 25.88], [1.23, 11.03, 25.89]], "largest_force_eV_per_A": 0.014}, "notes_on_the_results": {"warnings": ["Zr₃GeO₈'s bare levels, and so the dipole, are those of its partly filled plane, and may be far from a real surface's. So may the line-up, where the crystals hardly bond.", "Alone, the slab of FeP₂ has states deep in its gap, as a face that isn't fully reconstructed does. Its bare levels, the dipole and the work may therefore be far from a real surface's, and so may the line-up where the crystals hardly bond.", "The joined cell has next to no gap in r²SCAN, so the offsets depend on how the states there are filled."]}, "run_times": ["structure search with the learned potential PET-MAD and D3 (198 atoms): 524 s on 16 vCPUs (Intel Xeon).", "r²SCAN+rVV10 potentials and edges of a bulk crystal in our DFT code, 2 runs (6 to 12 atoms): 7 to 9 s each on 16 vCPUs (AMD EPYC, Intel Xeon).", "HSE06 band edges of a bulk crystal in our DFT code, 2 runs (6 to 12 atoms): 6 to 13 s each on 16 vCPUs (AMD EPYC).", "r²SCAN+rVV10 relaxation of a slab in our DFT code, 7 runs (96 to 198 atoms): 105 to 2,643 s each on 16 vCPUs (Intel Xeon).", "r²SCAN+rVV10 single point of a slab in our DFT code, 7 runs (96 to 198 atoms): 71 to 415 s each on 16 vCPUs (Intel Xeon)."]}